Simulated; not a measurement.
{"formula": "CuAlGeS4", "space_group": "I-4", "property": "orbital make-up of the electronic states", "method": {"name": "r²SCAN, with Löwdin's projections of the states", "program": "our DFT code", "known_error": "In our tests on 61 crystals, our DFT code and VASP agreed within 0.05 eV on a centre and 1 point on a share nine times in ten, but another choice of orbitals often changes a share by 10 to 60% of itself, and typically moves a centre by 0.1 eV, or by 0.3 for an early metal's d and 0.7 for a metal's p."}, "notes": ["Our DFT code projects the states on free atoms' orbitals, made orthogonal by Löwdin's method, and our own script averages over energy, so counts and shares are approximate.", "A shell's centre is the mean energy of the middle 80% of its filled states, over all its element's atoms, and its marks are the means around their 10% and 90% points. Its count includes its share of the bonds, so a formally empty shell has one too.", "Energies are from the valence-band top, and states are counted down to −12 eV, or −17 for Al 3p, Ge 4s, Ge 4p and S 3p. A shell may have gaps between its marks, so its centre is a mean and needn't be a level. Weight in a distant band can pull a mark far out, and the centre too.", "The shares of the highest filled and the lowest empty state are means over any states that are degenerate with them. Those within 0.3 eV can differ, since a flatter band nearby can outweigh that state.", "The rest of the states lies in shells that aren't named, such as most elements' outer s, or in no orbital, as between the atoms. Most metals' empty p shells aren't projected on, so their neighbours' counts and shares take in part of that weight.", "The remaining notes are on the crystal's structure and ground state.", "r²SCAN puts Cu's and Ag's filled d levels too high, so such a compound's gap is typically 0.6 to 1.1 eV too narrow, and can close."], "structure": {"cell": {"a": 5.255, "c": 10.185}, "sites": [["Cu", "2a", 0, 0, 0], ["Al", "2c", 0, 0.5, 0.25], ["Ge", "2b", 0, 0, 0.5], ["S", "8g", 0.2391, 0.2496, 0.6287]], "relaxed_in": "r²SCAN", "starting_structure": "a guess, made by putting other elements into another crystal's structure, and relaxing or resizing it with learned potentials"}, "values": {"filled_shells": {"Cu 3d": {"electrons_per_atom": 9.7, "centre_eV": -1.16, "lower_mark_eV": -3.1, "upper_mark_eV": -0.2}, "Al 3p": {"electrons_per_atom": 1.6, "centre_eV": null, "lower_mark_eV": null, "upper_mark_eV": -2.0}, "Ge 4s": {"electrons_per_atom": 1.2, "centre_eV": -10.26, "lower_mark_eV": -14.7, "upper_mark_eV": -6.2}, "Ge 4p": {"electrons_per_atom": 2.1, "centre_eV": null, "lower_mark_eV": null, "upper_mark_eV": -2.5}, "S 3p": {"electrons_per_atom": 4.7, "centre_eV": -3.25, "lower_mark_eV": -6.0, "upper_mark_eV": -0.8}}, "shares_within_0.3_eV_of_the_valence_band_top_percent": {"Cu 3d": 54, "S 3p": 40, "Al 3p": 1, "Ge 4p": 1, "the rest": 4}, "shares_within_0.3_eV_of_the_conduction_band_bottom_percent": {"S 3p": 43, "Ge 4s": 30, "Al 3p": 6, "Cu 3d": 4, "Ge 4p": 1, "the rest": 15}, "shares_of_the_highest_filled_state_percent": {"S 3p": 49, "Cu 3d": 47, "the rest": 4}, "shares_of_the_lowest_empty_state_percent": {"S 3p": 36, "Ge 4s": 29, "Al 3p": 10, "Cu 3d": 4, "the rest": 19}}, "ground_state": {"method": "r²SCAN", "program": "our DFT code", "energy_above_hull_meV_per_atom": 3, "magnetic_order": "none"}, "notes_on_the_results": {"notes": ["Part of Al 3p lies far down, among the s bands, which pull its lower mark down to −13.8 eV, and can pull its centre too, which comes out at −6.96 eV, so neither is given as a value.", "Part of Ge 4p lies far down, among the s bands, which pull its lower mark down to −13.3 eV, and can pull its centre too, which comes out at −6.62 eV, so neither is given as a value."]}, "run_times": {"this_property": ["Our DFT code, r²SCAN single point with density of states (7 atoms, 6×6×6 k-mesh, 12×12×12 k-mesh for the density of states): 24 s on 16 vCPUs (AMD EPYC)."]}}